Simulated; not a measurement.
{"formula": "LaPdPtSi2", "space_group": "P4/nmm", "property": "Bader charges", "method": {"name": "r²SCAN, with Bader's analysis of the density", "program": "our DFT code", "known_error": "In our tests on over 100 crystals, our DFT code's and VASP's mean charges of an element differed by 0.01 e in the median, and by about 0.3 e at most, in perchlorates, where our DFT code's match a calculation with all the electrons."}, "notes": ["Sites are numbered by element in the order of the structure's list, and are given only where an element's atoms differ by 0.05 e or more.", "A Bader charge is not an oxidation state: in a salt it's usually smaller, and in an alloy it also counts how the atoms share the space.", "Our own script averages the atoms' charges, and gives any maximum of the density on a bond between two like atoms of a non-metal or metalloid to those atoms.", "Electrons between the atoms, as in an electride, count as an atom's unless the density has a maximum there.", "The values leave out spin–orbit coupling."], "values": {"mean_charges_e": {"La": 1.62, "Pd": -0.77, "Pt": -1.9, "Si": 0.53}, "charges_of_unlike_sites_e": {"Si1": 0.82, "Si2": 0.24}, "mean_basin_volumes_Å3": {"La": 20.3, "Pd": 19.6, "Pt": 24.3, "Si": 13.7}}, "structure": {"origin_choice": 2, "cell": {"a": 4.313, "c": 9.849}, "sites": [["La", "2c", 0.25, 0.25, 0.2551], ["Pd", "2a", 0.75, 0.25, 0], ["Pt", "2c", 0.25, 0.25, 0.6192], ["Si", "2b", 0.75, 0.25, 0.5], ["Si", "2c", 0.25, 0.25, 0.8708]], "relaxed_in": "r²SCAN", "starting_structure": "a guess, made by putting other elements into another crystal's structure, and relaxing or resizing it with learned potentials"}, "ground_state": {"method": "r²SCAN", "program": "our DFT code", "energy_above_hull_meV_per_atom": 0, "magnetic_order": "none"}, "run_times": {"this_property": ["Our DFT code, r²SCAN single point with Bader charges (10 atoms, 486 k-points): 27 s on 4 vCPUs (AMD EPYC)."]}}